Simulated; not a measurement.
{"formula": "EuGa2I6", "space_group": "R3", "property": "effective masses", "method": {"name": "r²SCAN+rVV10 without spin–orbit coupling or phonons, as the bare bands' conductivity masses, averaged over each edge's carriers at 300 K", "program": "The DFT code and BoltzTraP2 26.3.1", "known_error": "We have no test on magnets or on bands as narrow as its holes', whose masses depend strongly on the functional, and whose real carriers often hop as small polarons."}, "notes": ["A carrier's mass is the harmonic mean over directions.", "The distance to the next band is the least at one k-point, among the states within 0.1 eV of the edge.", "A density-of-states mass is that of one band with both spins which would hold as many carriers.", "Spin–orbit coupling on its heavy atoms can change the masses markedly.", "Spin–orbit coupling splits a degenerate valence top, and can make the holes' density-of-states mass lighter.", "The moments are held in their order, which a real crystal may have lost at 300 K. Another order, even of nearly the same energy, can halve or double a heavy mass.", "Values are capped at 50 mₑ. A heavier mass is only rough, and the interpolation's noise can make it far too light.", "r²SCAN+rVV10 puts europium's filled 4f states too high, so the holes here may be theirs where a real crystal's aren't.", "Coordinates of k are in the reciprocal axes of the conventional cell.", "The remaining notes are on the crystal's structure and ground state.", "r²SCAN can make the volume of a compound of divalent Eu 5% too small.", "r²SCAN puts europium's filled 4f states too high, so the real gap may be much wider than r²SCAN's.", "With spin–orbit coupling a gap in r²SCAN+rVV10 is usually too narrow, so it needn't be nearer the real one than the gap without.", "r²SCAN+rVV10 can choose the wrong magnetic order, or give one to a crystal that really has none."], "caution": "Some of these results are doubtful; see the notes after them.", "values": {"electron_mass_mₑ": 1.3, "electron_masses_by_direction_mₑ": {"in the ab plane": 0.89, "along c": "over 50"}, "electron_density_of_states_mass_mₑ": 3.4, "effective_density_of_conduction_states_at_300_K_per_cm3": 1.6e+20, "conduction_bottom_at": "near k = (0.33, 0.34, 0.29)", "distance_to_the_next_conduction_band_of_its_spin_eV": 0.31, "distance_to_the_conduction_bottom_of_the_other_spin_eV": 0.02, "hole_mass_mₑ": "over 50", "hole_masses_by_direction_mₑ": {"in the ab plane": "over 50", "along c": "over 50"}, "hole_density_of_states_mass_mₑ": 41, "effective_density_of_valence_states_at_300_K_per_cm3": 6.5e+21, "valence_top_at": "Γ", "distance_to_the_next_valence_band_of_its_spin_eV": 0.0, "distance_to_the_valence_top_of_the_other_spin_eV": 1.8}, "structure": {"cell": {"a": 7.418, "c": 23.155}, "sites": [["Eu", "3a", 0, 0, 0], ["Ga", "3a", 0, 0, 0.2811], ["Ga", "3a", 0, 0, 0.3843], ["I", "9b", 0.0023, 0.3383, 0.0909], ["I", "9b", 0.0036, 0.6673, 0.9081]], "relaxed_in": "r²SCAN+rVV10", "starting_structure": "a guess, made by putting other elements into another crystal's structure, and relaxing or resizing it with learned potentials"}, "ground_state": {"method": "r²SCAN+rVV10", "program": "dft", "energy_above_hull_meV_per_atom": 0, "magnetic_order": "ferromagnetic", "kind_of_order_is_decided_in_this_method": false}, "notes_on_the_results": {"notes": ["Electrons, whose edge lies at a point near k = (0.33, 0.34, 0.29): 0.89 mₑ in the ab plane and 90 along c, with a harmonic mean of 1.33. Their density-of-states mass, that of one band with both spins which would hold as many carriers as all their valleys do, is 3.39 mₑ. At the edge's own wavevector, the next band of its spin lies 0.58 eV higher. Among the states within 0.1 eV of the edge, that vertical distance falls to about 0.31 eV. The other spin's edge lies about 0.02 eV higher.", "Holes, whose edge lies at Γ: 440 mₑ in the ab plane and 1900 along c, with a harmonic mean of 590. Their density-of-states mass, that of one band with both spins which would hold as many carriers as all their valleys do, is 40.6 mₑ. Two bands of one spin meet at the edge, to within 5 meV. The other spin's edge lies about 1.80 eV lower.", "The gap of these bands, 1.03 eV, is well under HSE06's, 3.00, so their edges may be other states than the real ones, or have other shapes.", "The remaining notes are on the crystal's structure and ground state.", "The magnetic order is undecided, since the lowest states are too close to rank with confidence. The spins lie 7.4 Å or more apart and hardly couple, so they would be paramagnetic at all but the lowest temperatures."]}, "run_times": {"this_property": ["r²SCAN+rVV10 single point with band energies, 6 runs (9 atoms, 128 k-points, spin-polarised): from 8 s (bands at 1 k-point) to 3.1 min (bands at 320 k-points) on 16 vCPUs, summing to 6.0 min.", "BoltzTraP2, band interpolation and Boltzmann transport (9 atoms, 10 bands, 495 irreducible k-points): 7 s on 4 vCPUs (Intel Xeon).", "Together these used 96 vCPU-minutes."]}}